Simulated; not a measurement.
{"formula": "HfNb3B4", "space_group": "Pmm2", "property": "orbital make-up of the electronic states", "method": {"name": "r²SCAN, with Löwdin's projections of the states", "program": "our DFT code", "known_error": "In our tests on 61 crystals, our DFT code and VASP agreed within 0.05 eV on a centre and 1 point on a share nine times in ten, but another choice of orbitals often changes a share by 10 to 60% of itself, and typically moves a centre by 0.1 eV, or by 0.3 for an early metal's d and 0.7 for a metal's p."}, "notes": ["Our DFT code projects the states on free atoms' orbitals, made orthogonal by Löwdin's method, and our own script averages over energy, so counts and shares are approximate.", "A shell's centre is the mean energy of the middle 80% of its filled states, over all its element's atoms, and its marks are the means around their 10% and 90% points. Its count includes its share of the bonds, so a formally empty shell has one too.", "Energies are from the Fermi level, and states are counted down to −17 eV. A shell may have gaps between its marks, so its centre is a mean and needn't be a level. Weight in a distant band can pull a mark far out, and the centre too.", "Densities of states are of both spins, and are converged to about 5%, except beside narrow peaks and in dips. Those at the Fermi level are averaged over about 0.1 eV, so beside a steep edge they take in its tail.", "The rest of the states lies in shells that aren't named, such as most elements' outer s, or in no orbital, as between the atoms. Most metals' empty p shells aren't projected on, so their neighbours' counts and shares take in part of that weight.", "These states are calculated without spin–orbit coupling, which would split Hf 5d."], "structure": {"cell": {"a": 3.176, "b": 3.329, "c": 8.894}, "sites": [["Hf", "1a", 0, 0, 0], ["Nb", "1b", 0, 0.5, 0.5015], ["Nb", "1c", 0.5, 0, 0.2952], ["Nb", "1d", 0.5, 0.5, 0.786], ["B", "1a", 0, 0, 0.7017], ["B", "1b", 0, 0.5, 0.2094], ["B", "1c", 0.5, 0, 0.5876], ["B", "1d", 0.5, 0.5, 0.0986]], "relaxed_in": "r²SCAN", "starting_structure": "a guess, made by putting other elements into another crystal's structure, and relaxing or resizing it with learned potentials"}, "values": {"filled_shells": {"Hf 5d": {"electrons_per_atom": 3.0, "centre_eV": -2.53, "lower_mark_eV": -7.2, "upper_mark_eV": -0.6}, "Nb 4d": {"electrons_per_atom": 4.1, "centre_eV": -2.61, "lower_mark_eV": -6.6, "upper_mark_eV": -0.6}, "B 2p": {"electrons_per_atom": 2.5, "centre_eV": -3.83, "lower_mark_eV": -7.9, "upper_mark_eV": -1.6}}, "states_at_the_fermi_level_per_eV_per_atom": 0.23, "mean_states_per_eV_per_atom_in_ranges_from_the_fermi_level": {"−1.5 to 0 eV": 0.49, "−0.3 to 0 eV": 0.31, "0 to 0.3 eV": 0.19, "0 to 1.5 eV": 0.25}, "shares_at_the_fermi_level_percent": {"Nb 4d": 71, "Hf 5d": 16, "B 2p": 10, "the rest": 4}, "states_at_the_fermi_level_per_eV_per_atom_of_its_element": {"Hf 5d": 0.29, "Nb 4d": 0.44, "B 2p": 0.047}}, "ground_state": {"method": "r²SCAN", "program": "our DFT code", "energy_above_hull_meV_per_atom": 5, "magnetic_order": "none"}, "notes_on_the_results": {"notes": ["Within 1.5 eV of the Fermi level the density of states, per eV and atom and averaged over about 0.1 eV, is highest (0.73) at −0.90 eV. Within 1.5 eV of the Fermi level it is lowest (0.14) at +0.45 eV."]}, "run_times": {"this_property": ["Our DFT code, r²SCAN single point with density of states (8 atoms, 484 k-points, 3,360-point k-mesh for the density of states): 30 s on 16 vCPUs (AMD EPYC)."]}}